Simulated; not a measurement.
{"property": "local vibrational modes of a defect", "host": "orthorhombic Si₂N₂O", "formula": "Si2N2O", "defect": "F on a site of O", "symbol": "F_O", "charge": "-1", "space_group_of_the_host": "Cmc2_1", "series": ["Local modes of an atom on a site of O in orthorhombic Si₂N₂O", "Local modes of F_O in orthorhombic Si₂N₂O, by charge", "Local modes of F_O(-1) across hosts"], "method": "Every value is calculated by DFT, and not measured, in the plane-wave PAW program VASP 6.6.1, and is in the meta-GGA r²SCAN unless it's under another method's name. The cell has 80 sites, on the lattice of r²SCAN in our DFT code, with one mean-value k-point, a cutoff of 500 eV and the PAW files F_GW_new, N_GW_new, O_GW_new and Si. Its charge has a uniform background, and its forces no correction for that. Each run began with a rough one in PBEsol, from neutral atoms, whose mismatch in charge can set off a BRMIX warning there. The form and spin that it starts from were the lowest at this charge in HSE06, in a search of many sites, shapes and spins in our DFT code, on an earlier build, in which this charge is stable for some Fermi levels. That leaves out states whose carrier spreads into the host's bands. Such a search misses a lower form in about 4% of cases. r²SCAN relaxed that start, and moved the light atom (F#1) by ±0.02 Å along three axes. The other force constants began as the perfect supercell's in r²SCAN, with guessed springs for new bonds. Those that a local mode needs were then calculated, by further moves along it, until at least 95% of it lay along calculated moves. That analysis is by our own code. To compare methods, the screened hybrid HSE06 and the GGAs PBEsol and RPBE were each set to relax the defect in that cell, and to move one light atom there along its stiffest axis. All keep that one lattice. Each method's own would change its values. There is no dispersion term, spin–orbit coupling, temperature or zero-point expansion of the lattice.", "lab_check": "For modes of heavier atoms, r²SCAN passed a check against 45 measured lines in semiconductors, with none in an oxide. It found no mode for one. Its harmonic values of the rest were 2.0% off on average and 9% at worst, and its changes between defects in one host were 8% off, with the right sign in 269 of the 270 that were over 3%. HSE06 was about 2% off, and PBEsol and RPBE 3 to 4% too low. Over both H and heavier atoms, 45 isotope shifts were 4.6% off. Most of the measured lines were read in abstracts, reviews and tables, and no mode in a gap of the host's bands was among them.", "known_error": "In 95 defects in oxides, nitrides and other crystals with wide gaps, a cell of about twice this size changed local modes by 0.5% on average and 2.6% at most, but for one that relaxed otherwise. A 2×2×2 k-mesh changed those of about 120 defects by 0.2% on average and 3% at most. Harder PAW files at 950 eV changed 115 defects' modes by 0.5% on average and 7% at most. Moving every atom changed three defects' by at most 0.2%. A mode near a band's edge can count as local in one cell and not in another, and one can be missed if it's weakly localised, above all in a gap, or if it lies mostly on a displaced neighbour. Under 1,000 cm⁻¹ HSE06's values, which come from its forces, are now and then rough. ", "definitions": "A local mode here lies outside the perfect crystal's phonon bands (over 1% above their top, or in a gap and 2.5% clear of them), and has at least 30% of its kinetic energy on the light atoms and their neighbours. The defect's other atoms may have modes of their own, which are given apart, and only where they were calculated and lie over 2% above the bands. The point group is that of the atoms within about 3 Å of the defect, to 0.05 Å. Modes that it makes degenerate are given as one, at their mean, since the cell's shape and its k-points can split them, and can lower the point group too. Wavenumbers are harmonic unless they're called anharmonic, and are for each element's commonest isotope. Whether a mode shows in infrared absorption or Raman scattering isn't calculated. A light atom's force constants and own wavenumbers are with every other atom held, along its three principal axes, and aren't lines of a spectrum. Its quartiles are those of the wavenumbers among which its kinetic energy along that axis is shared once all atoms move. Inside the host's bands these are rough, since they rest mostly on the perfect crystal's force constants, and are no sharp lines. A small v is a vacancy.", "structure_in_r²SCAN": {"shape": "One F lies between the sites, with 1 Si at 1.76 Å. A 2-fold site of O is empty, 1.57 Å from the F. Of the host's other atoms, these have drawn together: Si–Si from 3.14 to 2.49 Å.", "point_group": "C1", "atoms_Å": {"F#1": "0.000 0.000 0.000", "Si#2": "-0.852 -1.472 0.467"}, "largest_force_left_eV/Å": 0.01}, "electrons_in_r²SCAN": {"net_spin_μB": 0, "least_gap_within_one_spin_at_the_k_point_eV": 4.56, "energies_of_other_net_spins_above_it_unrelaxed_eV": {"2 μB": 3.84}}, "top_of_the_host's_phonon_bands_in_r²SCAN": "1209 cm⁻¹, from the force constants of a perfect cell of 160 sites. Those lack the long-range field of the longest longitudinal optical waves, which may lie higher, or in a gap. Without that field a gap among the optical bands can also close, and a mode in it then isn't listed.", "local_modes": "In r²SCAN none was found about F#1, whose motion is shared among the host's own modes, or only weakly localised.", "light_atoms_in_r²SCAN": [{"atom": "F#1", "neighbours_Å": {"Si#2": 1.764}, "principal_axes": [{"axis": "-0.33 -0.87 0.36", "force_constant_eV/Å²": 14.7, "own_wavenumber_cm⁻¹": 459, "quartiles_cm⁻¹": [340, 470, 520]}, {"axis": "-0.94 0.31 -0.12", "force_constant_eV/Å²": 5.52, "own_wavenumber_cm⁻¹": 281, "quartiles_cm⁻¹": [190, 240, 280]}, {"axis": "0.01 0.37 0.93", "force_constant_eV/Å²": 3.02, "own_wavenumber_cm⁻¹": 208, "quartiles_cm⁻¹": [130, 130, 230]}]}], "own_wavenumber_of_F#1_along_its_stiffest_axis": {"by_method_cm⁻¹": {"r²SCAN": 459, "HSE06": 465, "PBEsol": 443, "RPBE": 439}, "methods'_range_as_%_of_their_mean": 5.7}, "bonds_by_method_Å": {"F#1–Si#2": {"r²SCAN": 1.764, "HSE06": 1.755, "PBEsol": 1.786, "RPBE": 1.799}}, "host_crystal": {"primitive_cell_Å": ["0.0000 0.0000 4.8559", "4.4423 2.7505 0.0000", "-4.4423 2.7505 0.0000"], "supercell_matrices": {"80 sites": [[0, 2, 0], [1, -1, -2], [-2, 1, 0]]}}, "run_times": ["r²SCAN relaxation, force constants and local modes, in VASP, in the small cell (80 atoms): 695 s on 16 vCPUs (Intel Xeon).", "HSE06 relaxation and displacements, in VASP, in the small cell (80 atoms): 1,328 s on 32 vCPUs (AMD EPYC).", "PBEsol relaxation and displacements, in VASP, in the small cell (80 atoms): 414 s on 16 vCPUs (AMD EPYC).", "RPBE relaxation and displacements, in VASP, in the small cell (80 atoms): 280 s on 16 vCPUs (AMD EPYC).", "r²SCAN single point at another spin, in VASP, in the small cell (80 atoms): 127 s on 16 vCPUs (AMD EPYC)."]}